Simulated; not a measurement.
{"subject": "Segregation of P to the Σ3 (111)[1-10] symmetric tilt boundary of Ir (fcc)", "series": ["Guests at the Σ3 (111)[1-10] symmetric tilt boundary of Ir (fcc), in which the guest changes", "P at the grain boundaries of Ir (fcc), in which the boundary changes", "P at the Σ3 (111)[1-10] symmetric tilt boundary of fcc metals, in which the host changes"], "method": "Plane-wave PAW r²SCAN, at a cutoff of 570 eV, with no spin–orbit coupling, zero-point energy or entropy. The periodic cell has 144 sites and one guest for every 0.77 nm² of the boundary, 9.4 Å from its images. Its size is fixed, and its second boundary, whose atoms are held, is 13.3 Å away. The learned potential PET-MAD proposed forms at the boundary from 33 starts. r²SCAN relaxed 5 of those forms, mostly the likeliest to be lowest. The perfect crystal, in a cell of 108 sites, was searched likewise. The starts had the guest both on sites and in holes, and an atom that it replaces goes to the perfect crystal. A guest beside a vacancy wasn't tried, and a large one may lie lower there. Relaxations ran to 0.015 eV/Å, looser than the program's default, on 6 k-points with a Gaussian smearing of 0.25 eV. Each energy is a single point on 30 k-points, at a smearing of 0.15 eV, with a search for lower electronic states, extrapolated to no smearing. In those the program solves a few k-points and interpolates to the rest, which isn't its default, and the search's trials take a coarser mesh. The other cells' meshes are about as dense. The other methods are such single points on r²SCAN's lowest structures, scaled to their own volume of Ir: PBEsol (330 eV, lengths × 0.9959) and RPBE (330 eV, lengths × 1.011). Neighbours are an element's atoms up to 1.25 times as far as its nearest. A segregation energy is a form's energy less that of the guest's lowest form in the perfect crystal, so a negative one means that the boundary binds it. Whether the guest would dissolve or precipitate isn't tested.", "known_errors": "In our tests on 14 cases in metals, twice the area moved the lowest segregation energy by 0.04 eV on average (6% of the mean size, and at most 0.20 eV), and the change in the work of separation by 0.05 eV on average (5% of the mean size, and at most 0.39 eV). Harder searches on other potentials found a form over 0.05 eV lower, in the bulk or at the boundary, in none of 40 random cases, and on the faces in 1 of 40.", "lab_check": "This sort missed its lab check, of segregation energies in metals. Differences between guests' enthalpies in one metal were off by 0.43 eV, or 139% of their measured size. The median of three of our higher-energy boundaries stood for a polycrystal. Ours is the lowest site's energy at 0 K, while a measurement is made hot, and averages over many sites.", "clean_boundary": {"method": "r²SCAN", "crystal": "fcc", "sigma": 3, "disorientation_deg": 60.0, "excess_volume_A": 0.0, "work_of_separation_J_m2": 4.87, "roomiest_hole_radius_A": 1.93, "roomiest_hole_radius_in_the_bulk_A": 1.92, "repeat_in_coincidence_cells": 1, "found_by": "A search of 3,887 trials on interatomic potentials, ranked by the learned PET-MAD, varied the grains' slide, the boundary's number of atoms and its repeat, at the crystal's composition. r²SCAN relaxed the lowest candidates, and this is the lowest of those that ended soundly, or the simplest that ties with it."}, "in_the_perfect_crystal": [{"form": "in place of Ir", "r²SCAN": {"site_without_the_guest": {"neighbours": "12 Ir at a mean 2.72 Å", "Voronoi_volume_A3": 14.2}, "guest_off_that_site_A": 0.43, "guest_to_neighbours_A": {"Ir": [2.42, 2.43, 2.44, 2.45, 2.72, 2.74, 2.75, 2.76]}, "guest_Voronoi_volume_A3": 14.0, "largest_move_of_the_host_A": 0.03, "guest_Bader_charge_e": 0.17}}, {"form": "interstitial", "r²SCAN": {"nearest_site_of_the_clean_cell_A": 1.92, "guest_to_neighbours_A": {"Ir": [2.18, 2.18, 2.18, 2.18, 2.18, 2.18]}, "guest_Voronoi_volume_A3": 10.3, "largest_move_of_the_host_A": 0.26, "guest_Bader_charge_e": 0.82, "above_the_lowest_eV": 1.87}}], "at_the_boundary": [{"form": "in place of Ir, on the plane", "such_places_per_nm2": 15.62, "r²SCAN": {"site_without_the_guest": {"neighbours": "12 Ir at a mean 2.73 Å", "Voronoi_volume_A3": 14.3}, "guest_off_that_site_A": 0.41, "guest_to_neighbours_A": {"Ir": [2.37, 2.45, 2.46, 2.56, 2.64, 2.67, 2.79, 2.86, 2.87]}, "guest_Voronoi_volume_A3": 14.0, "largest_move_of_the_host_A": 0.04, "guest_Bader_charge_e": 0.16, "segregation_energy_eV": -0.18}}, {"form": "in place of Ir, 2.2 Å from the plane", "such_places_per_nm2": 31.24, "r²SCAN": {"site_without_the_guest": {"neighbours": "12 Ir at a mean 2.72 Å", "Voronoi_volume_A3": 14.2}, "guest_off_that_site_A": 0.47, "guest_to_neighbours_A": {"Ir": [2.38, 2.38, 2.52, 2.52, 2.52, 2.73, 2.74, 2.96, 2.96, 2.96]}, "guest_Voronoi_volume_A3": 14.0, "largest_move_of_the_host_A": 0.05, "guest_Bader_charge_e": 0.2, "segregation_energy_eV": -0.17}}], "lowest_form": {"segregation_energy_eV": {"r²SCAN": -0.18, "PBEsol": -0.2, "RPBE": -0.18}, "agreement": "The methods agree on the sign. In r²SCAN, PBEsol and RPBE the boundary binds the guest. They span 0.02 eV, or 10% of the largest."}, "cohesion": {"method": "The cell is parted at the weakest cut that was found for the clean boundary (others may be as weak) by 13 Å of vacuum, with a dipole correction, and relaxed. The change in the work of separation is the guest's energy on the faces less that in its lowest form at the boundary (Rice and Wang's measure), so a positive one strengthens it and a negative one embrittles it. This is ideal brittle parting, with no plasticity, and it matters only as far as the guest gathers there. r²SCAN relaxed 4 of the potential's forms on the faces.", "lab_check": "This sort passed its lab check, of the sign of a guest's effect on cohesion in metals. Most of those measurements are loose, and the size of the change is unchecked.", "with_the_guest_in_its_lowest_form_on_or_just_under_either_face": {"form": "added, 1.7 Å beyond the outermost plane of a face", "r²SCAN": {"guest_to_neighbours_A": {"Ir": [2.3, 2.3, 2.3]}, "largest_move_of_the_host_A": 0.1, "guest_Bader_charge_e": 0.21, "change_in_work_function_eV": -0.06, "segregation_energy_eV": -3.57}, "change_in_work_of_separation_eV_per_guest": {"r²SCAN": -3.39, "PBEsol": -3.11, "RPBE": -3.12}, "at_this_coverage": {"r²SCAN": {"J_m2": -0.71, "percent_of_the_clean_work": -14.5}}, "agreement": "The methods agree on the sign. In r²SCAN, PBEsol and RPBE it lowers the work of separation of the boundary. They span 0.28 eV, or 8% of the largest."}, "with_the_guest_left_where_that_cut_finds_it": {"form": "1.7 Å beyond the outermost plane of a face, with one Ir site left empty on the other face", "r²SCAN": {"site_without_the_guest": {"neighbours": "9 Ir at a mean 2.70 Å"}, "guest_to_neighbours_A": {"Ir": [2.3, 2.3, 2.3]}, "largest_move_of_the_host_A": 0.1, "guest_Bader_charge_e": 0.21, "change_in_work_function_eV": -0.06, "segregation_energy_eV": -1.81}, "change_in_work_of_separation_eV_per_guest": {"r²SCAN": -1.63, "PBEsol": -1.2, "RPBE": -1.51}, "at_this_coverage": {"r²SCAN": {"J_m2": -0.34, "percent_of_the_clean_work": -7.0}}, "agreement": "The methods agree on the sign. In r²SCAN, PBEsol and RPBE it lowers the work of this parting, which isn't the easiest. They span 0.43 eV, or 26% of the largest."}}, "structure": {"about": "The lowest form at the boundary, relaxed in r²SCAN, in Å, from the guest outwards. The boundary is normal to z.", "cell": [[8.156, -4.709, 0.0], [8.156, 4.709, 0.0], [0.0, 0.0, 26.646]], "atoms": "P 0.00 0.00 0.00; Ir -1.27 2.00 -0.13; Ir 1.47 1.96 -0.13; Ir -1.25 0.39 2.08; Ir 1.46 0.39 2.07; Ir -2.61 -0.40 -0.13; Ir -1.24 0.39 -2.33; Ir 1.46 0.39 -2.34; Ir 0.10 -1.96 2.08; Ir 2.84 -0.40 -0.13; Ir -1.26 -2.74 -0.13; Ir 0.11 -1.97 -2.35; Ir 1.47 -2.74 -0.13; Ir 0.10 2.76 2.10; Ir 0.11 2.75 -2.36; Ir -2.61 -1.95 2.09; Ir 2.81 -1.95 2.09; Ir -2.60 -1.95 -2.35; Ir 2.81 -1.95 -2.35; Ir 0.10 4.34 -0.13; Ir -2.63 2.77 2.11; Ir -3.97 1.99 -0.13; Ir 0.10 1.19 4.31; Ir 2.82 2.76 2.10; Ir -2.62 2.76 -2.36; Ir -3.97 0.41 2.10; Ir 2.82 2.76 -2.36; Ir 4.16 1.99 -0.13; Ir -1.26 -1.16 4.30; Ir -3.97 0.41 -2.36; Ir 1.46 -1.16 4.30; Ir 4.18 0.41 2.10; Ir 0.10 1.19 -4.56; Ir 4.18 0.41 -2.36; Ir -1.25 -1.16 -4.56; Ir 1.46 -1.16 -4.56; Ir -2.63 1.20 4.33; Ir 2.82 1.20 4.32; Ir -5.34 -0.37 -0.13; Ir -2.62 1.19 -4.57; Ir 2.83 1.19 -4.57; Ir 5.53 -0.35 -0.13; Ir 0.10 -3.52 4.32; Ir -1.26 3.54 4.31; Ir 1.46 3.54 4.31; Ir 0.10 -3.53 -4.57; Ir -1.26 3.54 -4.56; Ir 1.47 3.54 -4.57; Ir -3.98 -1.16 4.31; Ir 4.17 -1.16 4.31; Ir -3.97 -1.16 -4.56; Ir 4.18 -1.16 -4.56; Ir 0.10 -0.38 6.53; Ir 0.10 -0.38 -6.78; Ir -1.26 1.98 6.53; Ir -5.34 1.19 4.31; Ir 1.46 1.98 6.53; Ir -6.70 0.40 2.10; Ir -2.62 -0.38 6.53; Ir -6.70 0.40 -2.36; Ir 5.54 1.19 4.31; Ir -5.34 1.19 -4.56; Ir 2.82 -0.38 6.53; Ir -1.26 1.97 -6.79; Ir -1.26 -2.73 6.53; Ir 1.46 1.97 -6.79; Ir 6.90 0.40 2.10; Ir 1.46 -2.73 6.53; Ir 5.55 1.19 -4.57; Ir -2.62 -0.38 -6.79; Ir 6.90 0.40 -2.36; Ir 2.82 -0.38 -6.79; Ir -1.26 -2.73 -6.79; Ir 1.46 -2.73 -6.79; Ir 0.10 4.34 6.52; Ir -3.98 1.98 6.53; Ir 4.17 1.98 6.53; Ir 0.10 4.34 -6.78; Ir -3.97 1.97 -6.78; Ir 4.17 1.97 -6.78; Ir -5.34 -0.38 6.54; Ir 5.54 -0.38 6.54; Ir -5.34 -0.38 -6.79; Ir 5.54 -0.38 -6.79; Ir -1.26 0.41 8.76; Ir 1.46 0.41 8.76; Ir 0.10 -1.95 8.76; Ir -1.26 0.41 -9.01; Ir 1.46 0.41 -9.01; Ir 0.10 2.76 8.75; Ir 0.10 -1.95 -9.01; Ir -2.62 -1.95 8.75; Ir 2.82 -1.95 8.75; Ir 0.10 2.76 -9.01; Ir -2.62 2.76 8.76; Ir -2.62 -1.95 -9.01; Ir 2.82 2.76 8.76; Ir -3.98 0.41 8.76; Ir 2.82 -1.95 -9.01; Ir 4.18 0.41 8.76; Ir -2.62 2.76 -9.01; Ir 2.82 2.76 -9.01; Ir -3.98 0.41 -9.01; Ir 4.18 0.41 -9.01; Ir -6.70 0.41 8.76; Ir 0.10 1.19 10.97; Ir -1.26 -1.16 10.97; Ir 1.46 -1.16 10.97; Ir 6.90 0.41 8.76; Ir -6.70 0.41 -9.01; Ir 0.10 1.19 -11.22; Ir -2.62 1.19 10.96; Ir -1.26 -1.16 -11.22; Ir 6.90 0.41 -9.01; Ir 1.46 -1.16 -11.22; Ir 2.82 1.19 10.97; Ir 0.10 -3.52 10.97; Ir -2.62 1.19 -11.22; Ir -1.26 3.55 10.96; Ir 1.46 3.55 10.96; Ir 2.82 1.19 -11.22; Ir -3.98 -1.16 10.96; Ir 0.10 -3.52 -11.22; Ir 4.18 -1.16 10.96; Ir -1.26 3.55 -11.22; Ir 1.46 3.55 -11.22; Ir -3.98 -1.16 -11.22; Ir 4.18 -1.16 -11.22; Ir -5.34 1.19 10.96; Ir 5.54 1.19 10.96; Ir -5.34 1.19 -11.22; Ir 5.54 1.19 -11.22; Ir 0.10 -0.38 13.20; Ir -1.26 1.98 13.20; Ir 1.46 1.98 13.20; Ir -2.62 -0.38 13.20; Ir 2.82 -0.38 13.20; Ir -1.26 -2.73 13.20; Ir 1.46 -2.73 13.20; Ir 0.10 4.33 13.20; Ir -3.98 1.98 13.20; Ir 4.18 1.98 13.20; Ir -5.34 -0.38 13.20; Ir 5.54 -0.38 13.20"}, "run_times": ["relaxations with the learned potential PET-MAD, which propose the guest's sites, 3 runs (108 to 144 atoms): 116 to 251 s each on 16 vCPUs (AMD EPYC).", "r²SCAN relaxation, 3 runs (108 to 109 atoms): 135 to 470 s each on 8 vCPUs (AMD EPYC).", "r²SCAN single point, with a search for lower electronic states, in the DFT code, 4 runs (108 to 144 atoms): 302 to 2,329 s each on 16 vCPUs (AMD EPYC, Intel Xeon).", "r²SCAN single point, with a search for lower electronic states, in the DFT code, 3 runs (108 to 144 atoms): 38 to 113 s each on one H200.", "PBEsol stresses of the perfect crystal, for its lattice, in the DFT code (1 atoms): 5 s on 16 vCPUs (AMD EPYC).", "PBEsol single point, with a search for lower electronic states, in the DFT code, 2 runs (108 atoms): 139 to 197 s each on 8 vCPUs (AMD EPYC).", "RPBE stresses of the perfect crystal, for its lattice, in the DFT code (1 atoms): 5 s on 16 vCPUs (AMD EPYC).", "RPBE single point, with a search for lower electronic states, in the DFT code, 2 runs (108 atoms): 145 to 190 s each on 8 vCPUs (AMD EPYC).", "r²SCAN relaxation, 13 runs (144 to 145 atoms): 202 to 2,415 s each on 16 vCPUs (AMD EPYC, Intel Xeon).", "PBEsol single point, with a search for lower electronic states, in the DFT code, 3 runs (144 to 145 atoms): 380 to 922 s each on 16 vCPUs (AMD EPYC, Intel Xeon).", "PBEsol single point, with a search for lower electronic states, in the DFT code, 2 runs (144 atoms): 25 to 39 s each on one H200.", "RPBE single point, with a search for lower electronic states, in the DFT code, 3 runs (144 to 145 atoms): 1,011 to 2,303 s each on 16 vCPUs (Intel Xeon).", "RPBE single point, with a search for lower electronic states, in the DFT code, 2 runs (144 atoms): 25 to 37 s each on one H200.", "r²SCAN single point, with a search for lower electronic states, in the DFT code, in which at least one calculation stopped for want of memory, 3 runs: 154 to 451 s each on 16 vCPUs (Intel Xeon).", "r²SCAN single point, with a search for lower electronic states, in the DFT code, 3 runs (144 to 145 atoms): 1,482 to 3,924 s each on 32 vCPUs (AMD EPYC, Intel Xeon)."]}